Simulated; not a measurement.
{"series": "Diffusion of Ga along the Σ11 (113)[1-10] symmetric tilt boundary of metals", "what_changes": "the host", "about": "These values are gathered from the members' own records, and the series may have further members that aren't given here. A pair of members is compared in the methods that have both. The methods disagree on it if two put it in opposite orders, each by more than any stated margin, and it's otherwise too close to tell if one is within that margin. Signs are counted likewise. A percentage is null where the mean size is within the margin. Agreement between methods doesn't show that they're right.", "quantities": [{"quantity": "activation energy in the easiest direction, in eV", "methods_and_checks": ["r²SCAN forms and saddles in the DFT code, from a learned potential's search, with the other methods as single points on those structures, scaled to their own lattices. They're at 0 K, with one defect in a small periodic cell. Each activation energy counts from the lowest state in its own cell, so a boundary that binds the mover can have a higher one than the crystal and still carry more. H, B, C, N and O were made to travel only as interstitials. This sort missed its lab check, of activation energies in metals. Differences between guests in one metal were off by 0.41 eV, or 148% of their measured size. Differences between metals' self-diffusion were off by 0.50 eV, or 54% of their measured size. Most guests' measurements are of the triple product, which includes segregation, and were compared with the route's top over the guest in the perfect crystal. The median of three of our higher-energy boundaries stood for a polycrystal. Each was taken in its easiest direction, though a real polycrystal needs the harder ones too."], "members": [{"member": "Al (fcc)", "r²SCAN": 0.97, "PBEsol": 0.89, "RPBE": 0.77}, {"member": "Cu (fcc)", "r²SCAN": 1.27, "PBEsol": 1.36, "RPBE": 1.08}, {"member": "Rh (fcc)", "r²SCAN": 2.34, "PBEsol": 2.58, "RPBE": 2.15}, {"member": "Ir (fcc)", "r²SCAN": 2.65, "PBEsol": 2.85, "RPBE": 2.45}], "agreement": {"margin": 0.05, "all methods": {"on_each_member's_sign": {"agree": 4, "disagree": 0}, "on_each_pair's_order": {"agree": 6, "disagree": 0}}, "PBEsol against r²SCAN": {"on_each_member's_sign": {"agree": 4, "disagree": 0}, "on_each_pair's_order": {"agree": 6, "disagree": 0}, "mean_difference": 0.113, "mean_absolute_difference_as_percent_of_the_mean_size": 8.4, "mean_absolute_difference_in_changes_between_members_as_percent_of_their_mean_size": 17.5}, "RPBE against r²SCAN": {"on_each_member's_sign": {"agree": 4, "disagree": 0}, "on_each_pair's_order": {"agree": 6, "disagree": 0}, "mean_difference": -0.195, "mean_absolute_difference_as_percent_of_the_mean_size": 10.8, "mean_absolute_difference_in_changes_between_members_as_percent_of_their_mean_size": 0.7}}}, {"quantity": "segregation energy of the lowest state, in eV (negative where it's bound)", "methods_and_checks": ["r²SCAN forms and saddles in the DFT code, from a learned potential's search, with the other methods as single points on those structures, scaled to their own lattices. They're at 0 K, with one defect in a small periodic cell. Each activation energy counts from the lowest state in its own cell, so a boundary that binds the mover can have a higher one than the crystal and still carry more. H, B, C, N and O were made to travel only as interstitials. This sort missed its lab check, of activation energies in metals. Differences between guests in one metal were off by 0.41 eV, or 148% of their measured size. Differences between metals' self-diffusion were off by 0.50 eV, or 54% of their measured size. Most guests' measurements are of the triple product, which includes segregation, and were compared with the route's top over the guest in the perfect crystal. The median of three of our higher-energy boundaries stood for a polycrystal. Each was taken in its easiest direction, though a real polycrystal needs the harder ones too."], "members": [{"member": "Al (fcc)", "r²SCAN": -0.14, "PBEsol": -0.1, "RPBE": -0.1}, {"member": "Cu (fcc)", "r²SCAN": -0.11, "PBEsol": -0.12, "RPBE": -0.08}, {"member": "Rh (fcc)", "r²SCAN": -0.17, "PBEsol": -0.2, "RPBE": -0.17}, {"member": "Ir (fcc)", "r²SCAN": -0.34, "PBEsol": -0.36, "RPBE": -0.32}], "agreement": {"margin": 0.05, "all methods": {"on_each_member's_sign": {"agree": 4, "disagree": 0}, "on_each_pair's_order": {"agree": 4, "disagree": 0, "too_close_to_tell": 2}}, "PBEsol against r²SCAN": {"on_each_member's_sign": {"agree": 4, "disagree": 0}, "on_each_pair's_order": {"agree": 4, "disagree": 0, "too_close_to_tell": 2}, "mean_difference": -0.005, "mean_absolute_difference_as_percent_of_the_mean_size": 13.2, "mean_absolute_difference_in_changes_between_members_as_percent_of_their_mean_size": 30.6}, "RPBE against r²SCAN": {"on_each_member's_sign": {"agree": 4, "disagree": 0}, "on_each_pair's_order": {"agree": 4, "disagree": 0, "too_close_to_tell": 2}, "mean_difference": 0.0225, "mean_absolute_difference_as_percent_of_the_mean_size": 11.8, "mean_absolute_difference_in_changes_between_members_as_percent_of_their_mean_size": 18.1}}}, {"quantity": "activation energy in the easiest direction less the perfect crystal's, in eV", "methods_and_checks": ["r²SCAN forms and saddles in the DFT code, from a learned potential's search, with the other methods as single points on those structures, scaled to their own lattices. They're at 0 K, with one defect in a small periodic cell. Each activation energy counts from the lowest state in its own cell, so a boundary that binds the mover can have a higher one than the crystal and still carry more. H, B, C, N and O were made to travel only as interstitials. This sort missed its lab check, of activation energies in metals. Differences between guests in one metal were off by 0.41 eV, or 148% of their measured size. Differences between metals' self-diffusion were off by 0.50 eV, or 54% of their measured size. Most guests' measurements are of the triple product, which includes segregation, and were compared with the route's top over the guest in the perfect crystal. The median of three of our higher-energy boundaries stood for a polycrystal. Each was taken in its easiest direction, though a real polycrystal needs the harder ones too."], "members": [{"member": "Al (fcc)", "r²SCAN": -0.44, "PBEsol": -0.43, "RPBE": -0.39}, {"member": "Cu (fcc)", "r²SCAN": -0.6, "PBEsol": -0.61, "RPBE": -0.53}, {"member": "Rh (fcc)", "r²SCAN": -1.03, "PBEsol": -1.13, "RPBE": -0.98}, {"member": "Ir (fcc)", "r²SCAN": -1.3, "PBEsol": -1.44, "RPBE": -1.28}], "agreement": {"margin": 0.05, "all methods": {"on_each_member's_sign": {"agree": 4, "disagree": 0}, "on_each_pair's_order": {"agree": 6, "disagree": 0}}, "PBEsol against r²SCAN": {"on_each_member's_sign": {"agree": 4, "disagree": 0}, "on_each_pair's_order": {"agree": 6, "disagree": 0}, "mean_difference": -0.06, "mean_absolute_difference_as_percent_of_the_mean_size": 7.7, "mean_absolute_difference_in_changes_between_members_as_percent_of_their_mean_size": 17.9}, "RPBE against r²SCAN": {"on_each_member's_sign": {"agree": 4, "disagree": 0}, "on_each_pair's_order": {"agree": 6, "disagree": 0}, "mean_difference": 0.0475, "mean_absolute_difference_as_percent_of_the_mean_size": 5.6, "mean_absolute_difference_in_changes_between_members_as_percent_of_their_mean_size": 5.0}}}, {"quantity": "activation energy of that mover's dilute flux in the easiest direction less the perfect crystal's, in eV (with the segregation energy counted)", "methods_and_checks": ["r²SCAN forms and saddles in the DFT code, from a learned potential's search, with the other methods as single points on those structures, scaled to their own lattices. They're at 0 K, with one defect in a small periodic cell. Each activation energy counts from the lowest state in its own cell, so a boundary that binds the mover can have a higher one than the crystal and still carry more. H, B, C, N and O were made to travel only as interstitials. This sort missed its lab check, of activation energies in metals. Differences between guests in one metal were off by 0.41 eV, or 148% of their measured size. Differences between metals' self-diffusion were off by 0.50 eV, or 54% of their measured size. Most guests' measurements are of the triple product, which includes segregation, and were compared with the route's top over the guest in the perfect crystal. The median of three of our higher-energy boundaries stood for a polycrystal. Each was taken in its easiest direction, though a real polycrystal needs the harder ones too."], "members": [{"member": "Al (fcc)", "r²SCAN": -0.58, "PBEsol": -0.54, "RPBE": -0.49}, {"member": "Cu (fcc)", "r²SCAN": -0.71, "PBEsol": -0.73, "RPBE": -0.61}, {"member": "Rh (fcc)", "r²SCAN": -1.2, "PBEsol": -1.33, "RPBE": -1.14}, {"member": "Ir (fcc)", "r²SCAN": -1.65, "PBEsol": -1.8, "RPBE": -1.6}], "agreement": {"margin": 0.05, "all methods": {"on_each_member's_sign": {"agree": 4, "disagree": 0}, "on_each_pair's_order": {"agree": 6, "disagree": 0}}, "PBEsol against r²SCAN": {"on_each_member's_sign": {"agree": 4, "disagree": 0}, "on_each_pair's_order": {"agree": 6, "disagree": 0}, "mean_difference": -0.065, "mean_absolute_difference_as_percent_of_the_mean_size": 8.2, "mean_absolute_difference_in_changes_between_members_as_percent_of_their_mean_size": 18.4}, "RPBE against r²SCAN": {"on_each_member's_sign": {"agree": 4, "disagree": 0}, "on_each_pair's_order": {"agree": 6, "disagree": 0}, "mean_difference": 0.075, "mean_absolute_difference_as_percent_of_the_mean_size": 7.2, "mean_absolute_difference_in_changes_between_members_as_percent_of_their_mean_size": 4.9}}}]}